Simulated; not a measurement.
{"material": "F-43m CdTe(100) on C2/c Y₂SiO₅(10-1)", "family": "junctions of semiconductors and insulators", "design": {"substrate": "Y2SiO5", "film": "CdTe", "fit": 1}, "method": "One abrupt interface between two stoichiometric slabs in vacuum, at 0 K, with the film strained to the substrate. Indices are on the axes of each space group's standard setting. Each crystal was relaxed beforehand in r²SCAN+rVV10 in VASP. The learned potential PET-MAD ranked its faces and endings, and with D3 chose the arrangement, and but for magnetic metals and some other magnets set the film's thinning and inner displacements and each slab's far face, which DFT holds as they are. r²SCAN+rVV10 in our DFT code (PAW, 480 eV, dipole correction) relaxed up to 6 Å on each side of the interface, and the same atoms of each slab alone, for up to three pairs of endings. The values are those of the pair with the highest work of separation less the cost of its two cuts, which is the potential's less what the bare slabs gain in DFT. Band edges are those of the unstrained bulk crystals in HSE06, plus any spin–orbit shift from r²SCAN in VASP, lined up by the atoms' potentials in each slab's middle, and followed to the interface along any field there.", "check_against_measurements": {"summary": "The valence offsets were compared with published measurements on 103 pairs, whatever face was measured, and the conduction offsets on 40, many of them derived from measured gaps. They were 0.91 and 0.93 eV off (root mean square). Half of the valence offsets were within 0.38 eV, but 19 missed by over 1 eV, and the worst by 3.9 eV. Sorted afterwards, those with a face that is said to be made neutral by a partly filled plane, or with a warning of a field, did no better than predicting no change, and those with a gap of over 6 eV were about 1.2 eV off. The work and the dipole are unchecked. About a fifth of the library was added after this comparison: most of its magnets, ordered alloys and semimetals, every crystal of over 24 atoms, and those with Pr, Nd or a noble gas.", "properties": {"valence offset": {"bar": "missed, with a mean error in a change of 0.92 eV, against a bar of 0.35 and 1.76 for predicting no change", "least_change_taken_as_resolved": "0.95 eV"}, "conduction offset": {"bar": "missed, with a mean error in a change of 0.70 eV, against a bar of 0.35 and 1.42 for predicting no change", "least_change_taken_as_resolved": "0.95 eV"}}}, "known_limit": "Our DFT code often warns that a k-mesh, which is shifted off Γ, lacks the crystal's symmetry. For 107 bulk crystals with that warning, the HSE06 gaps were within 0.1 eV of VASP's. Its effect on the slabs is untested.", "warnings": ["Only those faces of Y₂SiO₅ that have small cells were tried, so it may have one of lower energy.", "Nothing tests how far the two crystals would react in time, or whether this interface could be grown. Other faces, endings or oxygen contents can give very different values."], "caution": "Some of these results are doubtful; see the notes after them.", "substrate": {"formula": "Y2SiO5", "space_group": "C2/c", "lattice_lengths_A": [14.412, 6.704, 10.377], "face": "(10-1)", "cells_in_the_ending": 1, "outer_planes_before_relaxing": "O₄, Y₂ at 0.4 Å, Si₂O₂ at 1.0 Å, Y₂O₂ at 1.7 Å", "on_the_relaxed_bare_face": "each element's outermost atom lies at a depth of 0.0 Å for O, 0.7 Å for Y and 0.8 Å for Si", "hse06_gap_eV": 6.56, "r2scan_rvv10_gap_without_spin_orbit_coupling_eV": 5.42, "spin_orbit_coupling_included": true, "bare_ionisation_energy_eV": 8.18, "bare_electron_affinity_eV": 1.62}, "film": {"formula": "CdTe", "space_group": "F-43m", "lattice_lengths_A": [6.527, 6.527, 6.527], "face": "(100)", "cells_in_the_ending": 2, "outer_planes_before_relaxing": "Cd, Te₂ at 1.6 Å", "on_the_relaxed_bare_face": "each element's outermost atom lies at a depth of 0.0 Å for Cd and 0.0 Å for Te", "note": "The lattice lengths are the unstrained crystal's, and the bare levels the strained film's.", "hse06_gap_eV": 1.29, "r2scan_rvv10_gap_without_spin_orbit_coupling_eV": 1.17, "spin_orbit_coupling_included": true, "bare_ionisation_energy_eV": 5.27, "bare_electron_affinity_eV": 3.97}, "fit": "4 cells of CdTe(100) on 1 of Y₂SiO₅(10-1), with [010] along [010], in 83.7 Å² and 184 atoms; the film is strained by +2.7% and −4.3% in the plane and +1.4% along its normal", "values": {"valence_offset_eV": 3.1, "conduction_offset_eV": -2.17, "work_of_separation_J_per_m2": 0.62, "shortest_distance_across_A": 2.31, "interface_dipole_eV": 0.19, "alignment": "straddling (type I), with the lower conduction edge in CdTe and the higher valence edge in CdTe"}, "standard_errors": {}, "definitions": {"valence_offset_eV": "The film's valence edge less the substrate's.", "conduction_offset_eV": "The film's conduction edge less the substrate's.", "work_of_separation_J_per_m2": "The energy to part the interface into two relaxed slabs, with the film still strained.", "shortest_distance_across_A": "The shortest distance between an atom of the substrate and one of the film.", "interface_dipole_eV": "How far joining raises the film's levels against the substrate's, from where a common vacuum level puts them."}, "search": ["the learned potential PET-MAD, with D3's dispersion, relaxed 32 placings of 4 pairs of endings, and has a work of separation of 0.63 J/m² for this one", "Y₂SiO₅ ends, before relaxing and in one cell of its face, in O₄, Y₂ at 0.4 Å, Si₂O₂ at 1.0 Å, Y₂O₂ at 1.7 Å", "CdTe(100) is made neutral by a partly filled outer plane, and ends, before relaxing and in 2 cells of its face, in Cd, Te₂ at 1.6 Å"], "other_endings": ["in the same DFT with Y₂SiO₅ ending in O₂, Y₂O₂ at 0.4 Å, Si₂O₂ at 1.2 Å, Y₂O₂ at 1.8 Å, which ranks 0.06 J/m² behind: valence offset +2.88 eV, conduction offset −2.39 eV, dipole +0.97 eV and work of separation 0.69 J/m², with a bare ionisation energy of 7.17 eV for Y₂SiO₅ and Cd–O nearest across (its joined cell's furthest atom, of Cd, moved 1.65 Å; less sure, for a rearranged joined cell and a rearranged bare slab)", "in the same DFT with Y₂SiO₅ ending in O₂, Y₂O₂ at 0.4 Å, Si₂O₂ at 1.2 Å, Y₂O₂ at 1.8 Å and CdTe ending in Te, Cd₂ at 1.6 Å, which ranks 0.33 J/m² behind: valence offset +2.02 eV, conduction offset −3.24 eV, dipole +1.10 eV and work of separation 0.67 J/m², with a bare ionisation energy of 7.17 eV for Y₂SiO₅, a bare ionisation energy of 6.25 eV for CdTe and Cd–O nearest across (its joined cell's furthest atom, of Te, moved 1.40 Å; less sure, for a rearranged joined cell)"], "bonding": "shortest distance across 2.31 Å (Cd–O, the film's atom first); contacts within 1.17 times their covalent radii and 0.7 Å of both atoms' shortest: Cd–O 4.8 per nm² at 2.31–2.38 Å, Te–Y 4.8 per nm² at 3.04–3.79 Å", "structure": {"cell_A": [[6.704, 0.0, 0.0], [0.0, 12.488, 0.0], [0.0, 0.0, 56.0]], "symbols": "O O O O Y Y O O Si Si Y Y O O O O O O O O Y Y Si Si O O Y Y O O O O O O O O Y Y O O Si Si Y Y O O O O O O O O Y Y Si Si O O Y Y O O O O O O O O Y Y O O Si Si Y Y O O O O O O O O Y Y Si Si O O Y Y O O O O O O O O Y Y O O Si Si Y Y O O O O O O O O Y Y Si Si O O Y Y O O O O Cd Te Te Cd Cd Te Te Cd Cd Te Te Cd Cd Te Te Cd Cd Te Te Cd Cd Te Te Cd Cd Te Te Cd Cd Te Te Cd Cd Te Te Cd Cd Te Te Cd Cd Te Te Cd Cd Te Te Cd Cd Te Te Cd Cd Te Te Cd", "substrate_atoms": 128, "positions_from_the_learned_potential_A": [[1.58, 6.9, 7.36], [1.78, 0.65, 7.36], [0.39, 9.42, 7.2], [2.98, 3.18, 7.22], [1.71, 4.81, 7.92], [1.65, 11.05, 7.92], [3.74, 10.59, 8.15], [6.33, 4.35, 8.15], [0.77, 8.1, 8.06], [2.59, 1.86, 8.07], [5.97, 2.32, 8.87], [4.08, 8.55, 8.87], [1.82, 8.75, 9.19], [1.52, 2.51, 9.19], [3.91, 1.32, 8.91], [6.14, 7.56, 8.89], [6.33, 0.09, 9.55], [3.73, 6.33, 9.55], [1.38, 5.3, 10.13], [1.97, 11.54, 10.13], [4.23, 11.78, 9.96], [5.83, 5.54, 9.96], [2.75, 5.92, 10.79], [0.6, 12.17, 10.79], [5.97, 3.35, 10.75], [4.09, 9.59, 10.75], [1.71, 9.34, 11.32], [1.65, 3.1, 11.32], [3.37, 4.61, 11.53], [6.68, 10.86, 11.52], [2.44, 7.16, 11.76], [0.92, 0.92, 11.76], [4.31, 12.09, 12.28], [5.74, 5.85, 12.28], [3.34, 2.12, 12.57], [0.01, 8.36, 12.57], [4.99, 9.9, 12.76], [5.06, 3.65, 12.76], [0.65, 3.32, 13.24], [2.7, 9.57, 13.24], [3.96, 0.81, 13.31], [6.09, 7.05, 13.31], [2.5, 7.41, 13.98], [0.85, 1.17, 13.98], [5.29, 1.43, 14.05], [4.77, 7.67, 14.05], [0.44, 6.56, 14.45], [2.91, 0.32, 14.45], [2.91, 5.28, 14.65], [0.44, 11.52, 14.65], [4.77, 10.41, 15.06], [5.29, 4.16, 15.06], [0.85, 4.43, 15.13], [2.5, 10.67, 15.13], [6.09, 11.03, 15.8], [3.96, 4.79, 15.8], [2.7, 8.52, 15.87], [0.65, 2.27, 15.87], [5.06, 1.94, 16.35], [4.99, 8.19, 16.35], [0.01, 9.72, 16.54], [3.34, 3.47, 16.54], [5.72, 12.25, 16.79], [4.33, 6.0, 16.79], [0.98, 4.72, 17.38], [2.37, 10.96, 17.38], [6.7, 7.25, 17.63], [3.36, 1.0, 17.63], [1.64, 2.53, 17.82], [1.71, 8.78, 17.82], [4.0, 8.45, 18.3], [6.06, 2.2, 18.3], [0.61, 5.93, 18.37], [2.74, 12.18, 18.37], [5.86, 0.05, 19.05], [4.2, 6.29, 19.05], [1.94, 6.56, 19.12], [1.41, 0.31, 19.12], [3.79, 11.69, 19.52], [6.27, 5.44, 19.52], [6.27, 10.4, 19.72], [3.79, 4.16, 19.72], [1.41, 3.05, 20.12], [1.94, 9.29, 20.12], [4.2, 9.55, 20.2], [5.86, 3.31, 20.2], [2.74, 3.67, 20.87], [0.61, 9.91, 20.87], [6.06, 1.16, 20.94], [4.0, 7.4, 20.94], [1.71, 7.07, 21.42], [1.64, 0.82, 21.42], [3.38, 2.35, 21.58], [6.68, 8.59, 21.59], [2.38, 4.88, 21.86], [0.97, 11.13, 21.86], [4.24, 9.79, 22.45], [5.76, 3.58, 22.45], [3.27, 12.34, 22.73], [0.1, 6.09, 22.8], [4.99, 7.63, 22.89], [5.07, 1.41, 22.87], [0.72, 1.13, 23.43], [2.66, 7.37, 23.42], [3.95, 11.03, 23.41], [6.08, 4.78, 23.47], [2.38, 5.19, 24.1], [0.92, 11.45, 24.11], [5.34, 11.69, 23.99], [4.71, 5.47, 24.06], [0.34, 4.29, 24.71], [3.04, 10.63, 24.72], [2.92, 3.12, 24.66], [0.42, 9.35, 24.65], [4.75, 8.14, 25.16], [5.3, 1.84, 25.11], [0.96, 2.06, 25.39], [2.41, 8.37, 25.33], [6.08, 8.84, 25.82], [3.99, 2.59, 25.79], [2.78, 6.29, 26.09], [0.41, 12.46, 26.02], [4.86, 12.19, 26.17], [4.91, 5.9, 26.3], [0.24, 7.54, 26.36], [3.16, 1.28, 26.33], [5.63, 10.09, 26.73], [4.57, 3.83, 26.63], [0.45, 8.18, 48.8], [5.27, 6.36, 48.76], [2.36, 3.75, 48.75], [3.81, 1.92, 47.09], [0.45, 5.04, 47.03], [2.13, 6.62, 45.39], [5.48, 3.46, 45.39], [0.46, 1.92, 43.74], [3.81, 5.04, 43.74], [5.49, 6.6, 42.09], [2.14, 3.48, 42.09], [3.81, 8.16, 40.44], [0.46, 5.04, 40.44], [2.14, 6.6, 38.78], [5.49, 3.48, 38.78], [0.46, 1.92, 37.13], [3.81, 5.04, 37.13], [5.49, 6.6, 35.47], [2.14, 3.48, 35.47], [3.81, 8.16, 33.82], [0.46, 5.04, 33.82], [2.17, 6.58, 32.17], [5.46, 3.49, 32.23], [0.63, 8.31, 30.56], [3.78, 4.89, 30.5], [5.4, 6.76, 29.17], [2.06, 3.54, 28.69], [1.27, 6.09, 27.87], [0.45, 1.94, 48.8], [5.27, 0.11, 48.76], [2.36, 9.99, 48.75], [3.81, 8.16, 47.09], [0.45, 11.29, 47.03], [2.13, 0.38, 45.39], [5.48, 9.71, 45.39], [0.46, 8.16, 43.74], [3.81, 11.29, 43.74], [5.49, 0.36, 42.09], [2.14, 9.73, 42.09], [3.81, 1.92, 40.44], [0.46, 11.29, 40.44], [2.14, 0.36, 38.78], [5.49, 9.73, 38.78], [0.46, 8.16, 37.13], [3.81, 11.29, 37.13], [5.49, 0.36, 35.47], [2.14, 9.73, 35.47], [3.81, 1.92, 33.82], [0.46, 11.29, 33.82], [2.13, 0.35, 32.13], [5.52, 9.73, 32.18], [0.56, 2.15, 30.57], [3.83, 11.24, 30.51], [5.42, 0.57, 29.08], [2.45, 9.47, 28.66], [0.57, 11.31, 27.99]], "relaxed_positions_A": [[1.58, 6.9, 7.36], [1.78, 0.65, 7.36], [0.39, 9.42, 7.2], [2.98, 3.18, 7.22], [1.71, 4.81, 7.92], [1.65, 11.05, 7.92], [3.74, 10.59, 8.15], [6.33, 4.35, 8.15], [0.77, 8.1, 8.06], [2.59, 1.86, 8.07], [5.97, 2.32, 8.87], [4.08, 8.55, 8.87], [1.82, 8.75, 9.19], [1.52, 2.51, 9.19], [3.91, 1.32, 8.91], [6.14, 7.56, 8.89], [6.33, 0.09, 9.55], [3.73, 6.33, 9.55], [1.38, 5.3, 10.13], [1.97, 11.54, 10.13], [4.23, 11.78, 9.96], [5.83, 5.54, 9.96], [2.75, 5.92, 10.79], [0.6, 12.17, 10.79], [5.97, 3.35, 10.75], [4.09, 9.59, 10.75], [1.71, 9.34, 11.32], [1.65, 3.1, 11.32], [3.37, 4.61, 11.53], [6.68, 10.86, 11.52], [2.44, 7.16, 11.76], [0.92, 0.92, 11.76], [4.31, 12.09, 12.28], [5.74, 5.85, 12.28], [3.34, 2.12, 12.57], [0.01, 8.36, 12.57], [4.99, 9.9, 12.76], [5.06, 3.65, 12.76], [0.65, 3.32, 13.24], [2.7, 9.57, 13.24], [3.96, 0.81, 13.31], [6.09, 7.05, 13.31], [2.5, 7.41, 13.98], [0.85, 1.17, 13.98], [5.29, 1.43, 14.05], [4.77, 7.67, 14.05], [0.44, 6.56, 14.45], [2.91, 0.32, 14.45], [2.91, 5.28, 14.65], [0.44, 11.52, 14.65], [4.77, 10.41, 15.06], [5.29, 4.16, 15.06], [0.85, 4.43, 15.13], [2.5, 10.67, 15.13], [6.09, 11.03, 15.8], [3.96, 4.79, 15.8], [2.7, 8.52, 15.87], [0.65, 2.27, 15.87], [5.06, 1.94, 16.35], [4.99, 8.19, 16.35], [0.01, 9.72, 16.54], [3.34, 3.47, 16.54], [5.72, 12.25, 16.79], [4.33, 6.0, 16.79], [0.98, 4.72, 17.38], [2.37, 10.96, 17.38], [6.7, 7.25, 17.63], [3.36, 1.0, 17.63], [1.64, 2.53, 17.82], [1.71, 8.78, 17.82], [4.0, 8.45, 18.3], [6.06, 2.2, 18.3], [0.61, 5.93, 18.37], [2.74, 12.18, 18.37], [5.86, 0.05, 19.05], [4.2, 6.29, 19.05], [1.94, 6.56, 19.12], [1.41, 0.31, 19.12], [3.79, 11.69, 19.52], [6.27, 5.44, 19.52], [6.27, 10.4, 19.72], [3.79, 4.16, 19.72], [1.41, 3.05, 20.12], [1.94, 9.29, 20.12], [4.2, 9.55, 20.2], [5.86, 3.31, 20.2], [2.74, 3.67, 20.87], [0.61, 9.91, 20.87], [6.06, 1.16, 20.94], [4.0, 7.4, 20.94], [1.71, 7.07, 21.42], [1.64, 0.82, 21.42], [3.38, 2.34, 21.58], [6.67, 8.59, 21.58], [2.38, 4.89, 21.86], [0.97, 11.13, 21.86], [4.23, 9.79, 22.44], [5.77, 3.59, 22.44], [3.27, 12.34, 22.72], [0.09, 6.1, 22.79], [4.99, 7.63, 22.89], [5.07, 1.41, 22.87], [0.72, 1.13, 23.42], [2.66, 7.37, 23.41], [3.95, 11.04, 23.41], [6.08, 4.79, 23.46], [2.38, 5.2, 24.12], [0.92, 11.46, 24.12], [5.34, 11.7, 23.98], [4.71, 5.48, 24.05], [0.34, 4.31, 24.7], [3.04, 10.64, 24.72], [2.92, 3.13, 24.65], [0.43, 9.36, 24.64], [4.75, 8.14, 25.15], [5.3, 1.84, 25.1], [0.96, 2.06, 25.39], [2.41, 8.37, 25.32], [6.09, 8.84, 25.81], [3.99, 2.59, 25.78], [2.79, 6.3, 26.08], [0.4, 12.47, 26.02], [4.84, 12.18, 26.16], [4.93, 5.9, 26.29], [0.24, 7.54, 26.34], [3.16, 1.27, 26.32], [5.64, 10.1, 26.72], [4.57, 3.83, 26.62], [0.45, 8.19, 48.83], [5.27, 6.37, 48.78], [2.36, 3.76, 48.78], [3.81, 1.93, 47.11], [0.45, 5.05, 47.05], [2.13, 6.63, 45.41], [5.48, 3.47, 45.41], [0.46, 1.93, 43.77], [3.81, 5.05, 43.77], [5.49, 6.61, 42.11], [2.13, 3.49, 42.11], [3.81, 8.18, 40.46], [0.46, 5.05, 40.46], [2.13, 6.61, 38.8], [5.49, 3.49, 38.8], [0.46, 1.93, 37.15], [3.81, 5.05, 37.15], [5.49, 6.61, 35.5], [2.13, 3.49, 35.5], [3.81, 8.18, 33.84], [0.46, 5.05, 33.84], [2.18, 6.57, 32.19], [5.46, 3.5, 32.25], [0.63, 8.3, 30.59], [3.8, 4.91, 30.49], [5.39, 6.8, 29.16], [2.05, 3.57, 28.69], [1.28, 6.13, 27.89], [0.45, 1.95, 48.83], [5.27, 0.12, 48.78], [2.36, 10.0, 48.78], [3.81, 8.17, 47.11], [0.45, 11.3, 47.05], [2.13, 0.39, 45.41], [5.48, 9.72, 45.41], [0.46, 8.18, 43.77], [3.81, 11.3, 43.77], [5.49, 0.37, 42.11], [2.13, 9.74, 42.11], [3.81, 1.93, 40.46], [0.46, 11.3, 40.46], [2.13, 0.37, 38.8], [5.49, 9.74, 38.8], [0.46, 8.18, 37.15], [3.81, 11.3, 37.15], [5.49, 0.37, 35.5], [2.13, 9.74, 35.5], [3.81, 1.93, 33.84], [0.46, 11.3, 33.84], [2.13, 0.36, 32.14], [5.52, 9.73, 32.2], [0.56, 2.16, 30.58], [3.84, 11.25, 30.53], [5.41, 0.57, 29.08], [2.46, 9.47, 28.66], [0.55, 11.29, 28.0]], "largest_force_eV_per_A": 0.064}, "notes_on_the_results": {"warnings": ["CdTe's bare levels, and so the dipole, are those of its partly filled plane, and may be far from a real surface's. So may the line-up, where the crystals hardly bond.", "The joined cell has rearranged, moving an atom of Cd in CdTe by 1.5 Å, and another search could end elsewhere.", "Alone, the slab of CdTe has rearranged, moving an atom of Cd by 1.6 Å. Its bare levels are that slab's, and the work is measured against it."]}, "run_times": ["structure search with the learned potential PET-MAD and D3 (184 atoms): 571 s on 16 vCPUs (AMD EPYC).", "r²SCAN+rVV10 potentials and edges of a bulk crystal in our DFT code, 2 runs (2 to 32 atoms): 4 to 22 s each on 16 vCPUs (AMD EPYC, Intel Xeon).", "HSE06 band edges of a bulk crystal in our DFT code (32 atoms): 7 s on 60 vCPUs (AMD EPYC).", "HSE06 band edges of a bulk crystal in our DFT code (2 atoms): 9 s on 16 vCPUs (AMD EPYC).", "r²SCAN+rVV10 relaxation of a slab in our DFT code, 7 runs (56 to 184 atoms): 63 to 1,628 s each on 16 vCPUs (AMD EPYC, Intel Xeon).", "r²SCAN+rVV10 single point of a slab in our DFT code, 7 runs (56 to 184 atoms): 77 to 517 s each on 16 vCPUs (AMD EPYC, Intel Xeon)."]}